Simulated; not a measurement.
{"capacitor": "A film of polar (Pca2₁) Hf₀.₅Zr₀.₅O₂ (001), 8 cation planes thick, at the polar bulk's lattice, between Pt(110) electrodes, polarised upwards, with one O vacancy in the outermost layer at the bottom face", "model": "It's a periodic stack at 0 K, which starts as one domain with abrupt, coherent interfaces, though the search may move their outermost anions. One slab of the electrode joins the film's top to the next image's bottom, which shorts the capacitor. The cell's area is 79.2 Å², each plane has 6 of the film's cations, and the electrodes are strained onto it. The alloy is one ordered arrangement, with the same composition in every layer, so its gap can differ from a random alloy's. Unless a change is named, the film starts stoichiometric, with each face ending in half of a plane of O, one for each outermost cation. Polarisation is counted from the cubic fluorite's, with every O kept between its two planes of cations.", "method": "Plane-wave PAW DFT in VASP 6.6.1 at 520 eV, with 2 irreducible k-points, Gaussian smearing of 0.15 eV and no spin. For each face the learned potential PET-MAD proposed structures, from a basin-hopping search of the registry and the outermost atoms' places, at one orientation of the electrode. Where it found several low ones, they were ranked by three DFT steps each, in a film of 6 cation planes whose middle was held as in the bulk. The whole stack's atoms and its third cell vector were then relaxed in r²SCAN+rVV10, with PET-MAD proposing the steps. Every other method is a single point on that structure. In that relaxed stack PET-MAD tried 18 anions to take. After three DFT steps its best starts had 0.15 eV, 0.21 eV, 1.79 eV (from the unrelaxed site), 0.02 eV, 0.09 eV, 0.02 eV (from the unrelaxed site), 0.02 eV and 0.00 eV over the one that was relaxed in r²SCAN+rVV10, as a neutral cell. The defect repeats every 79 Å² (1.3×10¹⁴ cm⁻²), with its nearest image 5.2 Å away. A defect can trade electrons with the electrodes, and a charged one is then a sheet of charge, which can cost more than a dilute one would. The O goes to O₂ at 0 K, with no zero-point energy or correction of the molecule's binding. Where atoms took each other's sites, the defect is given where it ended. The emptied site is carried with the cation planes beside it. The bands' shifts are those of the electrostatic potential at the cations. A barrier is the distance from the Fermi level to the film's band edge, extrapolated to its outermost cations along the straight line of the electrostatic potential at its middle's atoms, whose slope is the field. In a polar (001) fluorite that line is fitted with a tail from each face, which falls to 31% a plane, so its field is the one that the middle would have without the faces' distortions. r²SCAN+rVV10's edges are those of a crystal that repeats the film's middle, on a Γ-centred mesh and without spin–orbit coupling. A layer's offset is null where it lacks a fifth or more of the bulk's anions. The outermost layer has the O on both sides of the outermost cations.", "known_errors": "These energies have no measured values to be checked against. Faces of nearly the same energy can have very different barriers, and the search can miss a lower one. Between HfO₂, Hf₀.₅Zr₀.₅O₂ and ZrO₂ on one electrode, beyond the usual shift between those films, 30% of the barriers differed by over 0.25 eV (14% of their mean), and the worst by 2.5 eV, which can reverse the change on switching. So such a difference may come from the face that was found, and not from the film or electrode.", "numerical_checks": "The relaxation took 4 DFT points, and left a largest force of 0.024 eV/Å. A single point with spin ended with no moment over 0.05 µB.", "doubts": ["The electrode is strained by up to 5.7%.", "Some of these results are doubtful; see the notes after them."], "the_film's_bulk": {"lattice": "stress-free", "atoms_in_its_cell": 12, "that_cell's_r²SCAN+rVV10_edges_A": [5.245, 5.035, 5.057], "angles_deg": [90.0, 90.0, 90.0], "gaps_eV": {"r²SCAN+rVV10": 4.59, "PBEsol": 4.03, "LDA": 3.97, "RPBE": 4.14, "TASK": 5.33, "HSE06": 5.75}, "the_polar_phase's_r²SCAN+rVV10_polarisation_across_the_film_uC_per_cm2": 54.7, "its_PBEsol_optical_permittivity": 5.22}, "the_electrodes": {"crystal": "fcc Pt", "face": "Pt(110)", "r²SCAN+rVV10_bulk_a_b_c_A": [3.935, 3.935, 3.935], "principal_strains_to_fit_the_film_percent": [-4.0, -5.7], "atomic_planes": 7, "atoms_in_its_first_plane": {"Pt": 8}}, "energy_to_make_it_eV": {"r²SCAN+rVV10": 2.66, "PBEsol": 2.49, "LDA": 2.93, "RPBE": 1.89, "the_methods_agree_in_sign": "yes", "PBEsol_on_a_finer_k-mesh": 2.49}, "without_the_defect": {"outcome": "It stays polar, with 114% of the bulk's polarisation across its middle.", "r²SCAN+rVV10_barriers_at_the_bottom_and_top_eV": {"for_electrons": [2.48, 3.3], "for_holes": [2.13, 1.31]}, "r²SCAN+rVV10_upward_field_MV_per_cm": 4.7}, "r²SCAN+rVV10_surroundings": {"the_emptied_site": {"height_above_the_bottom_cation_plane_A": -1.34, "its_nearest_atoms_before_A": "Pt 2.13; Pt 2.13; Hf 2.15; Zr 2.22; O 2.57; O 2.62; O 2.63; O 2.96", "and_after_A": "Pt 1.90; Pt 1.95; Hf 2.24; Zr 2.29; O 2.40; O 2.60; O 2.65; O 2.96"}, "electrons_that_the_electrode's_own_atoms_gain_at_the_bottom_and_top_by_Bader": [0.8, 0.03], "cation_planes_from_the_bottom": {"height_A": [0.0, 2.5, 5.03, 7.55, 10.07, 12.58, 15.07, 17.47], "cations'_offset_above_their_layer's_anions_A": [null, 0.32, 0.33, 0.33, 0.34, 0.34, 0.36, null], "that_offset_in_the_bulk_A": [0.29, 0.29, 0.29, 0.29, 0.29, 0.29, 0.29, 0.29], "states_at_the_Fermi_level_per_eV_and_cation": [0.033, 0.0028, 0.00017, 1.4e-05, 2e-05, 0.00026, 0.0029, 0.039], "cations'_mean_Bader_charge_e": [2.58, 2.67, 2.67, 2.67, 2.67, 2.67, 2.67, 2.51], "that_offset_without_the_defect_A": [null, 0.32, 0.33, 0.33, 0.33, 0.34, 0.36, null], "the_defect's_shift_of_the_bands_against_the_Fermi_level_eV": [-0.02, -0.07, -0.07, -0.06, -0.05, -0.04, -0.02, -0.02]}}, "r²SCAN+rVV10_structure": {"formula": "O95Hf24Zr24Pt56", "cell_A": [[5.245, 0.0, 0.0], [0.005, 15.105, 0.0], [-1.813, 7.029, 31.73]], "only_these_atoms_are_printed": "those within 4.5 Å of the defect", "the_emptied_site_x_y_z_A": [1.1, 13.79, -1.34], "atoms_x_y_z_A": "Pt 2.48 13.83 -4.27; Pt 5.10 13.84 -4.26; Pt 3.69 0.44 -2.56; Pt 3.89 12.09 -2.55; Pt 1.25 12.27 -2.54; Pt 1.08 0.24 -2.44; O 3.75 13.82 -1.29; Zr 2.44 2.67 -0.05; Zr 2.50 12.54 -0.03; Hf 5.09 9.78 -0.01; Hf 5.02 15.01 0.00; O 0.71 11.57 0.58; O 3.34 0.89 0.62; O 3.36 10.88 0.63; O 0.70 1.58 0.65; O 1.36 14.00 1.03; O 4.01 13.57 1.20; Hf 0.16 12.59 2.43; Zr 2.77 14.97 2.45"}, "notes_on_the_results": {"doubts": ["In this stack, the top electrode's plane 1, counted from the film, rearranged, with atoms 0.5 Å (rms) from its crystal's sites.", "In the capacitor that it's compared with, the top electrode's plane 1, counted from the film, rearranged, with atoms 0.5 Å (rms) from its crystal's sites."]}, "run_times": ["r²SCAN+rVV10 relaxation of the film's bulk crystal in VASP (12 atoms): 974 s on 32 vCPUs (AMD EPYC).", "r²SCAN+rVV10, PBEsol, LDA, RPBE, TASK band edges of the film's bulk crystal in VASP (12 atoms): 110 s on 32 vCPUs (AMD EPYC).", "HSE06 band edges of the film's bulk crystal in VASP (12 atoms): 2,856 s on 32 vCPUs (AMD EPYC).", "r²SCAN+rVV10 Berry phases and PBEsol optical permittivity of the film's bulk crystal in VASP (12 atoms): 1,084 s on 32 vCPUs (AMD EPYC).", "r²SCAN+rVV10 relaxation of an electrode's bulk crystal in VASP (4 atoms): 309 s on 16 vCPUs (AMD EPYC).", "r²SCAN+rVV10 relaxation and single points of a molecule in VASP (2 atoms): 313 s on 16 vCPUs (AMD EPYC).", "search for an interface's structure with the learned potential PET-MAD, 2 runs (128 atoms): 662 to 749 s each on 32 vCPUs (Intel Xeon).", "first relaxation of a capacitor with the learned potential PET-MAD, 8 runs (164 to 200 atoms): 19 to 33 s each on 8 vCPUs (AMD EPYC, Intel Xeon).", "r²SCAN+rVV10 relaxation of a capacitor in VASP, with steps from PET-MAD, 17 runs (164 to 200 atoms): 1,773 to 6,048 s each on 32 vCPUs (AMD EPYC, Intel Xeon).", "search for a defect's site with the learned potential PET-MAD, 3 runs (200 atoms): 111 to 161 s each on 32 vCPUs (AMD EPYC, Intel Xeon).", "r²SCAN+rVV10 single point of a capacitor in VASP, with Bader charges by critic2, 2 runs (199 to 200 atoms): 1,854 to 2,081 s each on 32 vCPUs (AMD EPYC).", "PBEsol, LDA, RPBE single points of a capacitor in VASP, 2 runs (199 to 200 atoms): 2,192 to 2,496 s each on 32 vCPUs (AMD EPYC).", "PBEsol single point of a capacitor in VASP, 2 runs (199 to 200 atoms): 3,168 to 8,067 s each on 32 vCPUs (AMD EPYC).", "r²SCAN+rVV10 single point of a capacitor with spin in VASP, 2 runs (199 to 200 atoms): 2,983 to 3,760 s each on 32 vCPUs (AMD EPYC).", "TASK single point of a capacitor in VASP (200 atoms): 1,978 s on 32 vCPUs (AMD EPYC).", "r²SCAN+rVV10 band edges and Berry phase of a crystal that repeats the film's middle in VASP (12 atoms): 82 s on 32 vCPUs (Intel Xeon)."]}